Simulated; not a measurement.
{"film": "amorphous In–Sb oxide (In:Sb = 5:1)", "defect": "one H in an oxygen vacancy", "series": "Single H atoms in oxygen vacancies in amorphous In–Sb oxide (In:Sb = 5:1), from site to site", "method": "Plane-wave PAW DFT in our DFT code, at the one k-point (¼, ¼, ¼) and at the film's own fixed lattice. r²SCAN found the structures, with the middle of a smooth cutoff at 330 eV in the searches and then at 540 eV. HSE06, DD-PBE0 and HISS are single points at those structures, at 510 eV. DD-PBE0 has 1/ε∞ = 0.25 of exact exchange, by the film's calculated ε∞, and HISS is a double range-separated hybrid. An even number of electrons was relaxed without spin, and then tested for a lower magnetic state in r²SCAN, but in the hybrids only at saddles with a narrow gap. \"HSE06, relaxed\" is no single point, but has each structure converged again in HSE06. At each charge DFT relaxed starting structures about the site, and for a full shell that stayed there a learned potential proposed more. The lowest form at the site was taken, which needn't be the lowest in the cell. Where hops were searched, it then settled, step by step, into any lower minimum that it reaches with its electrons kept, either over less than 0.2 eV or, if that minimum is no hop away, by a way no higher than its lowest hop. Values are for the settled form unless they say otherwise. Only forms with the H on metal were searched, and a hydroxyl beside trapped electrons may lie lower, as one did by 1.1 eV in r²SCAN in a cell of amorphous SnO₂. Further electrons count as the defect's if a metal within 4.2 Å of the H has a good share of them, so their trap may be a new bond beside it. Some starts at −1 moved metals, an O or the H by 1 to 3 Å to make room for one, and how fast such a form arises is unknown. The learned potential followed up only the first round of those starts, and only where that gave a new or lower form. A hop moves an O or H by over 1.5 Å to another site, or changes what an H is bonded to. It keeps any trapped electrons at every minimum and saddle on its way, and in r²SCAN has a barrier back of at least 0.15 eV. Its barrier is r²SCAN's highest saddle over the start, with no zero-point energy or correction for images. Where it has several, those within 0.1 eV of that one were tested too, and some lower ones, as where its prefactor is large. Its rate adds the waiting time over any of them that lengthens the wait by a quarter or more in some method. An untested one may still be the slowest. A rate is along that one way, and counts no time in any minimum but the start. A hop's end may fall further. A single hop may be undone, so these aren't the activation energies of diffusion. Climbing-image nudged elastic bands (NEBs) ran towards the likeliest neighbouring minima. A saddle was sought at each hump, and any that converged was relaxed down both sides, until saddles, or NEBs with no hump, joined the two ends, or a few rounds had run. The lowest hops found are given, with each sort of end in turn. Rates are from harmonic transition-state theory with quantum modes and no thermal expansion, times Skodje and Truhlar's tunnelling factor for a parabolic barrier. A prefactor is one saddle's rate divided by exp(−barrier/kT), so it includes the zero-point energy, which the barrier leaves out. Every method's rate has r²SCAN's prefactor, in which any other mode within 15 cm⁻¹ of zero counts as 15. The modes are the whole cell's, at the lower cutoff. Structures and charges are r²SCAN's. A metal counts as bonded to O and to H within 2.65 and 2.45 Å for In and 2.55 and 2.25 Å for Sb. A bond to O is broken or made if it passes that by 0.15 Å on both sides. Coordinates are in Å from the O, the vacant site, the H or the middle of two H.", "film's_making": "The film is modelled by 6 cubic and periodic cells of 160 atoms, with no surface and no hydrogen of their own. They're fully oxidised (In at +3, Sb at +5), so no cation dopes them, and they have no carriers. A learned potential cooled each from a melt, at 30 K/ps from 1,900 to 700 K, at no pressure. Its cations began mixed at random, and cells so small can't show whether they would separate. 4 more of this film's cells were dropped for an O–O bond. r²SCAN relaxed the cells to zero pressure, though a cube keeps a shear stress, mostly of 1 to 2 GPa, and aged them: it put a vacancy (neutral, and +2) or a proton at each O, or a hydride beside each metal atom, relaxed, undid that and relaxed again, and kept forms that were over 0.04 eV lower with no O–O or metal–metal bond. A wider search can still find lower ones. A sputtered or ALD film isn't made so, and its structure may differ.", "known_errors": "A random sample of defects was repeated, across some tens of amorphous oxides of In or Sn with various other cations. At the same structures, 55 r²SCAN barriers differed in VASP by 0.04 eV (root mean square; 5% of their mean). Against the RPA at the same structures, 227 barriers differed by 14% of their mean in r²SCAN, 8% in HSE06, 7% in DD-PBE0 and 18% in HISS (root mean squares). On average r²SCAN's were 7% lower, and HISS's 7% higher. The following tests are of the same methods in amorphous In–Ga–Zn oxides, and not in this film. At 34 sites r²SCAN's search was repeated with twice the effort and another seed. Of their 50 lowest barriers, 37 stayed within 0.05 eV. The rest moved by a median of 24%, and three several-fold, mostly as the defect began in another form. At the full cutoff and with opposite finite differences, 12 hops' r²SCAN prefactors moved by 0.08 of a decade (root mean square; 20%), but the harmonic approximation itself wasn't tested. Converged again in cells eight times as large, in r²SCAN at the lower cutoff, 61 barriers moved by 0.10 eV (root mean square; 12% of their mean), and most where the defect rearranges the film widely. Nine more had saddles whose filled level lay over r²SCAN's conduction edge or within 0.3 eV of it, and at least four of those ionised. Even with their electrons kept at the defect, the nine fell by 25% on average (17% in HSE06 at those structures), and two by over 75%.", "lab_check": "Nothing that this method gives for defects in this film has been checked against measurements. Against six measured amorphous oxides with Sn or Mg, HSE06's gaps were on average 31% too narrow, and HISS's and DD-PBE0's 12 and 15% off (root mean squares). What follows is of the same method in oxides of In, Ga and Zn alone. We found no measured barrier or rate that is known to be this defect's, so these values are unchecked. Models of films' anneals and transistors' drift that were built on like calculations have missed their tests against measurements.", "cell": {"atoms": "In50 Sb10 O100", "side_Å": 12.94, "film's_density_g/cm³": 6.74}, "site": "cell 6, site 141 (In2Sb), an O that was chosen at random, apart from its cell's others", "charges": [{"charge": "+1", "start": {"vacant_O_site_in_the_perfect_film": {"its_metals_(and_how_many_O_each_has)": "Sb at 1.99 Å (6 O), In at 2.16 Å (5 O), In at 2.22 Å (5 O)", "Bader_charge_e": -1.3, "electron's_potential_energy_over_the_mean_at_O_eV": -0.12}, "hydrogen_is": "H on metal", "hydrogen": [{"nearest_O_Å": 2.572, "its_metals": "Sb at 1.81 Å (5 O), In at 2.29 Å (5 O)", "Bader_charge_e": -0.45}]}, "search": "36 relaxations at neighbouring places, 20 NEBs and 25 saddles", "hops": [{"hop": "from H on metal to a hydroxyl", "saddles_on_the_way": 2, "H_moves_Å": [2.74], "film's_change": {"furthest_move": "O by 0.60 Å", "move_over_0.5_Å": "3 O and 1 In", "bonds_broken": "2 In–O", "bonds_made": "3 In–O"}, "saddle": {"its_unstable_mode_moves_most": "H", "hydrogen": [{"nearest_O_Å": 1.562, "its_metals": "Sb at 2.01 Å (5 O)", "Bader_charge_e": -0.02}], "atoms_within_3.5_Å_of_the_moving_H_xyz": "H 0.00 0.00 0.00; O 0.33 -1.31 0.78; Sb -0.32 0.92 -1.75; In 1.88 -1.58 -0.58; O 1.15 -0.46 -2.25; O -1.80 -0.51 -1.81; In -2.64 -0.24 0.13; In -0.33 2.06 1.82; O -2.21 1.43 1.29; O 1.70 1.63 1.88; In 1.47 -0.50 2.71; O 2.89 -0.59 1.05; O -2.23 -1.67 1.48; O -1.64 2.46 -1.23; O 0.81 2.62 -1.90; In -1.06 -3.19 0.71; O -0.57 0.43 3.37", "imaginary_wavenumber_cm⁻¹": 1216}, "end": {"hydrogen_is": "a hydroxyl", "hydrogen": [{"nearest_O_Å": 0.984, "next_O_Å": 1.73, "between_those_O_Å": 2.53, "nearest_O's_metals": "In at 2.08 Å (5 O), In at 2.23 Å (6 O)", "Bader_charge_e": 0.59}], "trapped_electrons": {"of_the_highest_filled_level": "Sb with 5 O has 24% (and gains 0.99 e)"}}, "end_over_the_start_eV": {"r²SCAN": -0.85, "HSE06": -0.85, "DD-PBE0": -0.85, "HISS": -0.65, "HSE06, relaxed": -0.84}, "barrier_eV": {"r²SCAN": 1.14, "HSE06": 1.29, "DD-PBE0": 1.3, "HISS": 1.62, "HSE06, relaxed": 1.28}, "barrier's_range_across_methods": {"eV": 0.48, "percent_of_their_mean": 37}, "zero-point_change_eV": -0.14, "rates": {"100 °C": {"prefactor_THz": 40000.0, "log10_of_the_rate_per_second": {"r²SCAN": 1.2, "HSE06": -0.8, "DD-PBE0": -0.9, "HISS": -5.3, "HSE06, relaxed": -0.7}, "range_in_decades": 6.5, "H's_rate_over_D's": 3.5}, "250 °C": {"prefactor_THz": 12000.0, "log10_of_the_rate_per_second": {"r²SCAN": 5.1, "HSE06": 3.6, "DD-PBE0": 3.6, "HISS": 0.4, "HSE06, relaxed": 3.7}, "range_in_decades": 4.7, "H's_rate_over_D's": 2.1}, "400 °C": {"prefactor_THz": 7300.0, "log10_of_the_rate_per_second": {"r²SCAN": 7.3, "HSE06": 6.2, "DD-PBE0": 6.2, "HISS": 3.7, "HSE06, relaxed": 6.3}, "range_in_decades": 3.6, "H's_rate_over_D's": 1.8}}, "notes": ["Its prefactor is unusually large, as the modes are much softer at the saddle. The harmonic rate may be too high, or another of its saddles may limit it."]}, {"hop": "from H on metal to a hydroxyl", "saddles_on_the_way": 1, "H_moves_Å": [3.39], "film's_change": {"furthest_move": "O by 0.91 Å", "move_over_0.5_Å": "2 O and 2 In", "bonds_broken": "2 In–O", "bonds_made": "3 In–O"}, "saddle": {"its_unstable_mode_moves_most": "H", "hydrogen": [{"nearest_O_Å": 1.571, "its_metals": "Sb at 1.94 Å (5 O), In at 2.35 Å (5 O)", "Bader_charge_e": -0.04}], "atoms_within_3.5_Å_of_the_moving_H_xyz": "H 0.00 0.00 0.00; O 0.83 0.60 1.19; Sb -0.94 -0.16 -1.69; In -1.06 0.94 1.88; O 0.14 1.55 -2.08; O 0.49 -1.64 -2.10; In 1.01 -2.68 -0.37; O -2.33 1.28 -1.19; O 2.02 -1.75 1.31; In 2.97 0.27 0.95; O 2.90 0.00 -1.20; O -2.92 0.26 1.31; O -2.28 -1.67 -1.57; O -1.20 2.88 1.14", "imaginary_wavenumber_cm⁻¹": 1035}, "end": {"hydrogen_is": "a hydroxyl", "hydrogen": [{"nearest_O_Å": 0.972, "next_O_Å": 2.37, "between_those_O_Å": 2.82, "nearest_O's_metals": "In at 2.18 Å (5 O), In at 2.23 Å (6 O), In at 2.44 Å (6 O)", "Bader_charge_e": 0.6}], "trapped_electrons": {"of_the_highest_filled_level": "Sb with 5 O has 23% (and gains 0.95 e)"}}, "end_over_the_start_eV": {"r²SCAN": -0.81, "HSE06": -0.73, "DD-PBE0": -0.71, "HISS": -0.38, "HSE06, relaxed": -0.75}, "barrier_eV": {"r²SCAN": 1.17, "HSE06": 1.28, "DD-PBE0": 1.29, "HISS": 1.55, "HSE06, relaxed": 1.23}, "barrier's_range_across_methods": {"eV": 0.38, "percent_of_their_mean": 29}, "zero-point_change_eV": -0.11, "rates": {"100 °C": {"prefactor_THz": 6000.0, "log10_of_the_rate_per_second": {"r²SCAN": -0.1, "HSE06": -1.4, "DD-PBE0": -1.6, "HISS": -5.2, "HSE06, relaxed": -0.8}, "range_in_decades": 5.1, "H's_rate_over_D's": 2.7}, "250 °C": {"prefactor_THz": 2400.0, "log10_of_the_rate_per_second": {"r²SCAN": 4.1, "HSE06": 3.1, "DD-PBE0": 3.0, "HISS": 0.5, "HSE06, relaxed": 3.5}, "range_in_decades": 3.6, "H's_rate_over_D's": 1.9}, "400 °C": {"prefactor_THz": 1700.0, "log10_of_the_rate_per_second": {"r²SCAN": 6.5, "HSE06": 5.7, "DD-PBE0": 5.6, "HISS": 3.6, "HSE06, relaxed": 6.0}, "range_in_decades": 2.8, "H's_rate_over_D's": 1.7}}, "notes": ["Its prefactor is unusually large, as the modes are much softer at the saddle. The harmonic rate may be too high."]}, {"hop": "H moves among the metals", "saddles_on_the_way": 1, "H_moves_Å": [3.25], "film's_change": {"furthest_move": "O by 0.45 Å", "bonds_broken": "1 In–O", "bonds_made": "1 In–O"}, "saddle": {"its_unstable_mode_moves_most": "H", "hydrogen": [{"nearest_O_Å": 2.263, "its_metals": "In at 2.11 Å (6 O)", "Bader_charge_e": -0.4}], "atoms_within_3.5_Å_of_the_moving_H_xyz": "H 0.00 0.00 0.00; In 1.89 -0.26 0.91; O -0.07 -0.16 2.26; O -0.98 0.93 -2.04; O 2.09 -0.65 -1.28; In 1.10 0.63 -2.50; O 1.04 -2.28 1.26; In -2.03 0.36 1.96; O -0.56 -1.95 -2.07; Sb -2.09 -0.69 -1.96; In -0.04 -3.06 -0.37; O -2.24 2.28 1.15", "imaginary_wavenumber_cm⁻¹": 606}, "end": {"hydrogen_is": "H on metal", "hydrogen": [{"nearest_O_Å": 2.544, "its_metals": "In at 1.82 Å (6 O), In at 2.32 Å (4 O)", "Bader_charge_e": -0.41}]}, "end_over_the_start_eV": {"r²SCAN": 1.8, "HSE06": 1.79, "DD-PBE0": 1.79, "HISS": 1.9, "HSE06, relaxed": 1.77}, "barrier_eV": {"r²SCAN": 2.41, "HSE06": 2.45, "DD-PBE0": 2.46, "HISS": 2.67, "HSE06, relaxed": 2.37}, "barrier's_range_across_methods": {"eV": 0.3, "percent_of_their_mean": 12}, "zero-point_change_eV": -0.11, "rates": {"100 °C": {"prefactor_THz": 7300.0, "log10_of_the_rate_per_second": {"r²SCAN": -16.7, "HSE06": -17.3, "DD-PBE0": -17.3, "HISS": -20.2, "HSE06, relaxed": -16.1}, "range_in_decades": 4.1, "H's_rate_over_D's": 2.5}, "250 °C": {"prefactor_THz": 4000.0, "log10_of_the_rate_per_second": {"r²SCAN": -7.6, "HSE06": -8.0, "DD-PBE0": -8.1, "HISS": -10.1, "HSE06, relaxed": -7.2}, "range_in_decades": 2.9, "H's_rate_over_D's": 1.9}, "400 °C": {"prefactor_THz": 3100.0, "log10_of_the_rate_per_second": {"r²SCAN": -2.6, "HSE06": -2.9, "DD-PBE0": -2.9, "HISS": -4.5, "HSE06, relaxed": -2.2}, "range_in_decades": 2.3, "H's_rate_over_D's": 1.7}}, "notes": ["Its prefactor is unusually large, as the modes are much softer at the saddle. The harmonic rate may be too high."]}]}], "note_on_the_runs": "A run of rough relaxations has up to four, with the time of all and the steps of the longest.", "run_times": ["rough r²SCAN relaxations of a search, in our DFT code, 9 runs (160 atoms): 445 to 1,414 s each on 4 vCPUs (AMD EPYC, Intel Xeon).", "rough r²SCAN bands, with their saddles and descents, in our DFT code, 20 runs (160 atoms): 660 to 4,328 s each on 4 vCPUs (AMD EPYC, Intel Xeon).", "r²SCAN saddle search and single point, in our DFT code, 3 runs (160 atoms): 336 to 559 s each on 8 vCPUs (AMD EPYC, Intel Xeon).", "single points in HSE06, DD-PBE0, HISS, with the search for lower states, in our DFT code, 6 runs (160 atoms): 742 to 1,498 s each on 16 vCPUs (AMD EPYC, Intel Xeon).", "HSE06 saddle search and single point, in our DFT code, 3 runs (160 atoms): 1,074 to 1,639 s each on 16 vCPUs (AMD EPYC, Intel Xeon).", "r²SCAN relaxation and single point, in our DFT code, 3 runs (160 atoms): 247 to 665 s each on 8 vCPUs (Intel Xeon).", "HSE06 relaxation and single point, in our DFT code, 3 runs (160 atoms): 504 to 635 s each on 16 vCPUs (AMD EPYC).", "the whole cell's rough r²SCAN force constants, by finite differences, in our DFT code, 4 runs (160 atoms): 191 to 236 s each on one H100."]}